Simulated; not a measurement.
{"material": "F-43m SiGe(110) on Pna2₁ MgSiN₂(100)", "family": "junctions of semiconductors and insulators", "design": {"substrate": "MgSiN2", "film": "SiGe", "fit": 1}, "method": "One abrupt interface between two stoichiometric slabs in vacuum, at 0 K, with the film strained to the substrate. Indices are on the axes of each space group's standard setting. Each crystal was relaxed beforehand in r²SCAN+rVV10 in VASP. The learned potential PET-MAD ranked its faces and endings, and with D3 chose the arrangement, and but for magnetic metals and some other magnets set the film's thinning and inner displacements and each slab's far face, which DFT holds as they are. r²SCAN+rVV10 in our DFT code (PAW, 480 eV, dipole correction) relaxed up to 6 Å on each side of the interface, and the same atoms of each slab alone, for up to three pairs of endings. The values are those of the pair with the highest work of separation less the cost of its two cuts, which is the potential's less what the bare slabs gain in DFT. Band edges are those of the unstrained bulk crystals in HSE06, plus any spin–orbit shift from r²SCAN in VASP, lined up by the atoms' potentials in each slab's middle, and followed to the interface along any field there.", "check_against_measurements": {"summary": "The valence offsets were compared with published measurements on 103 pairs, whatever face was measured, and the conduction offsets on 40, many of them derived from measured gaps. They were 0.91 and 0.93 eV off (root mean square). Half of the valence offsets were within 0.38 eV, but 19 missed by over 1 eV, and the worst by 3.9 eV. Sorted afterwards, those with a face that is said to be made neutral by a partly filled plane, or with a warning of a field, did no better than predicting no change, and those with a gap of over 6 eV were about 1.2 eV off. The work and the dipole are unchecked. About a fifth of the library was added after this comparison: most of its magnets, ordered alloys and semimetals, every crystal of over 24 atoms, and those with Pr, Nd or a noble gas.", "properties": {"valence offset": {"bar": "missed, with a mean error in a change of 0.92 eV, against a bar of 0.35 and 1.76 for predicting no change", "least_change_taken_as_resolved": "0.95 eV"}, "conduction offset": {"bar": "missed, with a mean error in a change of 0.70 eV, against a bar of 0.35 and 1.42 for predicting no change", "least_change_taken_as_resolved": "0.95 eV"}}}, "known_limit": "Our DFT code often warns that a k-mesh, which is shifted off Γ, lacks the crystal's symmetry. For 107 bulk crystals with that warning, the HSE06 gaps were within 0.1 eV of VASP's. Its effect on the slabs is untested.", "warnings": ["Nothing tests how far the two crystals would react in time, or whether this interface could be grown. Other faces, endings or oxygen contents can give very different values."], "caution": "Some of these results are doubtful; see the notes after them.", "substrate": {"formula": "MgSiN2", "space_group": "Pna2_1", "lattice_lengths_A": [5.261, 6.445, 4.974], "face": "(100)", "cells_in_the_ending": 1, "outer_planes_before_relaxing": "MgSiN, N at 0.3 Å, MgSiN at 0.9 Å, N at 1.1 Å", "on_the_relaxed_bare_face": "each element's outermost atom lies at a depth of 0.0 Å for N, 0.0 Å for Mg and 0.6 Å for Si", "hse06_gap_eV": 5.59, "r2scan_rvv10_gap_without_spin_orbit_coupling_eV": 4.77, "spin_orbit_coupling_included": false, "bare_ionisation_energy_eV": 6.37, "bare_electron_affinity_eV": 0.78}, "film": {"formula": "SiGe", "space_group": "F-43m", "lattice_lengths_A": [5.53, 5.53, 5.53], "face": "(110)", "cells_in_the_ending": 1, "outer_planes_before_relaxing": "SiGe, SiGe at 2.0 Å", "on_the_relaxed_bare_face": "each element's outermost atom lies at a depth of 0.0 Å for Ge and 0.8 Å for Si", "note": "The lattice lengths are the unstrained crystal's, and the bare levels the strained film's.", "hse06_gap_eV": 1.01, "r2scan_rvv10_gap_without_spin_orbit_coupling_eV": 0.72, "spin_orbit_coupling_included": true, "bare_ionisation_energy_eV": 5.11, "bare_electron_affinity_eV": 4.1}, "fit": "3 cells of SiGe(110) on 2 of MgSiN₂(100), with [1-1-2] along [010], in 64.1 Å² and 190 atoms; the film is strained by +3.9% and −4.8% in the plane and +0.9% along its normal", "values": {"valence_offset_eV": 2.75, "conduction_offset_eV": -1.83, "work_of_separation_J_per_m2": 1.96, "shortest_distance_across_A": 1.75, "interface_dipole_eV": 1.49, "alignment": "straddling (type I), with the lower conduction edge in SiGe and the higher valence edge in SiGe"}, "standard_errors": {}, "definitions": {"valence_offset_eV": "The film's valence edge less the substrate's.", "conduction_offset_eV": "The film's conduction edge less the substrate's.", "work_of_separation_J_per_m2": "The energy to part the interface into two relaxed slabs, with the film still strained.", "shortest_distance_across_A": "The shortest distance between an atom of the substrate and one of the film.", "interface_dipole_eV": "How far joining raises the film's levels against the substrate's, from where a common vacuum level puts them."}, "search": ["the learned potential PET-MAD, with D3's dispersion, relaxed 32 placings, and has a work of separation of 1.94 J/m² for this one", "MgSiN₂ ends, before relaxing and in one cell of its face, in MgSiN, N at 0.3 Å, MgSiN at 0.9 Å, N at 1.1 Å", "SiGe ends, before relaxing and in one cell of its face, in SiGe, SiGe at 2.0 Å", "the far face of SiGe, away from the interface, is capped with hydrogen, which the count of atoms includes"], "other_endings": [], "bonding": "shortest distance across 1.75 Å (Si–N, the film's atom first); contacts within 1.17 times their covalent radii and 0.7 Å of both atoms' shortest: Si–N 3.1 per nm² at 1.75–1.83 Å, Ge–N 1.6 per nm² at 2.06 Å, Si–Si 1.6 per nm² at 2.33 Å, Ge–Mg 3.1 per nm² at 2.54–2.70 Å, Ge–Si 1.6 per nm² at 2.54 Å", "structure": {"cell_A": [[0.0, 6.445, 0.0], [-9.948, 0.0, 0.0], [0.0, 0.0, 56.0]], "symbols": "N Mg Si N N Si Mg N N Mg Si N N Si Mg N N Mg Si N N Si Mg N N Mg Si N N Si Mg N N Mg Si N N Si Mg N N Mg Si N N Si Mg N N Mg Si N N Si Mg N N Mg Si N N Si Mg N N Mg Si N N Si Mg N N Mg Si N N Si Mg N N Mg Si N N Si Mg N N Mg Si N N Si Mg N N Mg Si N N Si Mg N N Mg Si N N Si Mg N Ge Si Ge Si Ge Si Ge Si Ge Si Ge Si Ge Si Ge Si Ge Si Ge Si Ge Si Ge Si H H Ge Si Ge Si Ge Si Ge Si Ge Si Ge Si Ge Si Ge Si Ge Si Ge Si Ge Si Ge Si H H Ge Si Ge Si Ge Si Ge Si Ge Si Ge Si Ge Si Ge Si Ge Si Ge Si Ge Si Ge Si H H", "substrate_atoms": 112, "positions_from_the_learned_potential_A": [[-4.58, 5.49, 7.18], [-2.57, 5.61, 7.23], [-2.66, 2.47, 7.74], [-4.28, 2.6, 7.53], [-1.78, 3.86, 7.97], [-0.02, 4.11, 8.03], [-0.0, 0.76, 8.08], [-2.09, 0.97, 8.28], [-4.61, 4.2, 9.8], [-2.49, 4.06, 9.98], [-2.57, 0.79, 10.01], [-4.28, 0.61, 10.09], [-1.78, 5.84, 10.62], [-0.05, 5.63, 10.72], [-0.0, 2.42, 10.78], [-2.11, 2.22, 10.91], [-4.59, 5.44, 12.41], [-2.49, 5.65, 12.54], [-2.55, 2.41, 12.61], [-4.28, 2.61, 12.72], [-1.79, 3.84, 13.24], [-0.06, 4.03, 13.35], [-0.0, 0.79, 13.42], [-2.1, 1.0, 13.55], [-4.59, 4.22, 15.04], [-2.49, 4.01, 15.17], [-2.55, 0.81, 15.24], [-4.28, 0.62, 15.35], [-1.79, 5.83, 15.87], [-0.06, 5.64, 15.98], [-0.0, 2.43, 16.05], [-2.1, 2.22, 16.18], [-4.59, 5.44, 17.67], [-2.49, 5.65, 17.8], [-2.55, 2.41, 17.87], [-4.28, 2.61, 17.98], [-1.79, 3.84, 18.5], [-0.06, 4.03, 18.61], [-0.0, 0.79, 18.68], [-2.1, 1.0, 18.81], [-4.58, 4.24, 20.28], [-2.49, 3.99, 20.42], [-2.56, 0.81, 20.53], [-4.28, 0.65, 20.63], [-1.8, 5.81, 21.13], [-0.07, 5.63, 21.22], [-0.0, 2.4, 21.26], [-2.11, 2.19, 21.57], [-4.52, 5.43, 22.85], [-2.45, 5.49, 23.05], [-2.58, 2.34, 23.29], [-4.26, 2.7, 23.39], [-1.7, 3.69, 23.96], [-9.87, 3.96, 23.82], [-0.14, 0.79, 23.98], [-2.31, 0.8, 24.19], [-9.55, 5.49, 7.18], [-7.54, 5.61, 7.23], [-7.64, 2.47, 7.74], [-9.25, 2.6, 7.53], [-6.75, 3.86, 7.97], [-4.99, 4.11, 8.03], [-4.98, 0.76, 8.08], [-7.06, 0.97, 8.28], [-9.58, 4.2, 9.8], [-7.46, 4.06, 9.98], [-7.54, 0.79, 10.01], [-9.25, 0.61, 10.09], [-6.76, 5.84, 10.62], [-5.02, 5.63, 10.72], [-4.98, 2.42, 10.78], [-7.08, 2.22, 10.91], [-9.57, 5.44, 12.41], [-7.46, 5.65, 12.54], [-7.53, 2.41, 12.61], [-9.25, 2.61, 12.72], [-6.77, 3.84, 13.24], [-5.04, 4.03, 13.35], [-4.98, 0.79, 13.42], [-7.08, 1.0, 13.55], [-9.57, 4.22, 15.04], [-7.46, 4.01, 15.17], [-7.53, 0.81, 15.24], [-9.25, 0.62, 15.35], [-6.77, 5.83, 15.87], [-5.04, 5.64, 15.98], [-4.98, 2.43, 16.05], [-7.08, 2.22, 16.18], [-9.57, 5.44, 17.67], [-7.46, 5.65, 17.8], [-7.53, 2.41, 17.87], [-9.25, 2.61, 17.98], [-6.77, 3.84, 18.5], [-5.04, 4.03, 18.61], [-4.98, 0.79, 18.68], [-7.08, 1.0, 18.81], [-9.58, 4.21, 20.3], [-7.46, 4.03, 20.43], [-7.52, 0.81, 20.48], [-9.25, 0.6, 20.6], [-6.76, 5.84, 21.12], [-5.04, 5.65, 21.21], [-4.98, 2.48, 21.34], [-7.07, 2.23, 21.37], [-9.62, 5.45, 22.93], [-7.48, 5.73, 23.08], [-7.48, 2.45, 23.06], [-9.22, 2.53, 23.14], [-6.8, 3.91, 23.6], [-5.15, 4.13, 23.83], [-4.8, 0.79, 23.81], [-6.84, 1.1, 23.94], [-2.06, 0.6, 47.59], [-9.6, 0.63, 47.6], [-2.08, 3.81, 45.65], [-2.95, 6.0, 45.65], [-2.08, 0.59, 43.68], [-2.95, 2.78, 43.68], [-2.07, 3.82, 41.71], [-2.95, 6.0, 41.71], [-2.07, 0.59, 39.73], [-2.95, 2.78, 39.73], [-5.39, 5.96, 37.76], [-2.95, 6.0, 37.76], [-2.07, 0.59, 35.79], [-2.95, 2.78, 35.79], [-2.07, 3.82, 33.82], [-2.95, 6.0, 33.82], [-2.07, 0.59, 31.85], [-2.95, 2.78, 31.85], [-2.1, 3.85, 29.82], [-2.96, 6.05, 29.85], [-2.06, 0.74, 27.94], [-3.02, 2.9, 27.76], [-1.88, 4.15, 25.94], [-2.75, 6.44, 25.76], [-2.52, 6.24, 48.82], [-9.14, 1.41, 48.78], [-8.69, 4.9, 47.59], [-6.29, 4.92, 47.6], [-8.71, 1.66, 45.65], [-9.59, 3.85, 45.65], [-8.71, 4.89, 43.68], [-9.58, 0.63, 43.68], [-8.7, 1.67, 41.71], [-9.58, 3.85, 41.71], [-8.7, 4.89, 39.73], [-9.58, 0.63, 39.73], [-2.07, 3.82, 37.76], [-9.58, 3.85, 37.76], [-8.7, 4.89, 35.79], [-9.58, 0.63, 35.79], [-8.7, 1.67, 33.82], [-9.58, 3.85, 33.82], [-8.7, 4.89, 31.85], [-9.58, 0.63, 31.85], [-8.63, 1.7, 29.99], [-9.57, 3.85, 29.88], [-8.58, 4.95, 28.01], [-9.62, 0.61, 28.18], [-9.03, 1.51, 26.19], [-9.44, 3.86, 26.11], [-9.15, 4.1, 48.82], [-5.83, 5.71, 48.78], [-5.37, 2.75, 47.59], [-2.97, 2.77, 47.6], [-5.39, 5.96, 45.65], [-6.27, 1.7, 45.65], [-5.39, 2.74, 43.68], [-6.26, 4.93, 43.68], [-5.39, 5.96, 41.71], [-6.26, 1.7, 41.71], [-5.39, 2.74, 39.73], [-6.26, 4.93, 39.73], [-8.7, 1.67, 37.76], [-6.26, 1.7, 37.76], [-5.39, 2.74, 35.79], [-6.26, 4.93, 35.79], [-5.39, 5.96, 33.82], [-6.26, 1.7, 33.82], [-5.39, 2.74, 31.85], [-6.26, 4.93, 31.85], [-5.37, 5.92, 29.89], [-6.2, 1.69, 29.8], [-5.48, 2.52, 27.62], [-6.14, 4.79, 27.93], [-5.15, 5.6, 25.93], [-6.78, 1.04, 25.68], [-5.83, 1.95, 48.82], [-2.51, 3.56, 48.78]], "relaxed_positions_A": [[-4.58, 5.49, 7.18], [-2.57, 5.61, 7.23], [-2.66, 2.47, 7.74], [-4.28, 2.6, 7.53], [-1.78, 3.86, 7.97], [-0.02, 4.11, 8.03], [-0.0, 0.76, 8.08], [-2.09, 0.97, 8.28], [-4.61, 4.2, 9.8], [-2.49, 4.06, 9.98], [-2.57, 0.79, 10.01], [-4.28, 0.61, 10.09], [-1.78, 5.84, 10.62], [-0.05, 5.63, 10.72], [-0.0, 2.42, 10.78], [-2.11, 2.22, 10.91], [-4.59, 5.44, 12.41], [-2.49, 5.65, 12.54], [-2.55, 2.41, 12.61], [-4.28, 2.61, 12.72], [-1.79, 3.84, 13.24], [-0.06, 4.03, 13.35], [-0.0, 0.79, 13.42], [-2.1, 1.0, 13.55], [-4.59, 4.22, 15.04], [-2.49, 4.01, 15.17], [-2.55, 0.81, 15.24], [-4.28, 0.62, 15.35], [-1.79, 5.83, 15.87], [-0.06, 5.64, 15.98], [-0.0, 2.43, 16.05], [-2.1, 2.22, 16.18], [-4.59, 5.44, 17.67], [-2.49, 5.65, 17.8], [-2.55, 2.41, 17.87], [-4.28, 2.61, 17.98], [-1.79, 3.84, 18.5], [-0.06, 4.03, 18.61], [-0.0, 0.79, 18.68], [-2.1, 1.0, 18.81], [-4.58, 4.24, 20.29], [-2.49, 3.99, 20.43], [-2.56, 0.81, 20.53], [-4.28, 0.65, 20.63], [-1.8, 5.81, 21.14], [-0.06, 5.63, 21.23], [-0.0, 2.4, 21.28], [-2.11, 2.19, 21.57], [-4.52, 5.44, 22.86], [-2.45, 5.48, 23.07], [-2.58, 2.35, 23.29], [-4.26, 2.7, 23.38], [-1.69, 3.7, 23.96], [-9.85, 3.96, 23.84], [-0.13, 0.78, 24.0], [-2.31, 0.81, 24.21], [-9.55, 5.49, 7.18], [-7.54, 5.61, 7.23], [-7.64, 2.47, 7.74], [-9.25, 2.6, 7.53], [-6.75, 3.86, 7.97], [-4.99, 4.11, 8.03], [-4.98, 0.76, 8.08], [-7.06, 0.97, 8.28], [-9.58, 4.2, 9.8], [-7.46, 4.06, 9.98], [-7.54, 0.79, 10.01], [-9.25, 0.61, 10.09], [-6.76, 5.84, 10.62], [-5.02, 5.63, 10.72], [-4.98, 2.42, 10.78], [-7.08, 2.22, 10.91], [-9.57, 5.44, 12.41], [-7.46, 5.65, 12.54], [-7.53, 2.41, 12.61], [-9.25, 2.61, 12.72], [-6.77, 3.84, 13.24], [-5.04, 4.03, 13.35], [-4.98, 0.79, 13.42], [-7.08, 1.0, 13.55], [-9.57, 4.22, 15.04], [-7.46, 4.01, 15.17], [-7.53, 0.81, 15.24], [-9.25, 0.62, 15.35], [-6.77, 5.83, 15.87], [-5.04, 5.64, 15.98], [-4.98, 2.43, 16.05], [-7.08, 2.22, 16.18], [-9.57, 5.44, 17.67], [-7.46, 5.65, 17.8], [-7.53, 2.41, 17.87], [-9.25, 2.61, 17.98], [-6.77, 3.84, 18.5], [-5.04, 4.03, 18.61], [-4.98, 0.79, 18.68], [-7.08, 1.0, 18.81], [-9.58, 4.21, 20.3], [-7.46, 4.03, 20.44], [-7.52, 0.81, 20.49], [-9.25, 0.6, 20.6], [-6.76, 5.85, 21.13], [-5.04, 5.65, 21.22], [-4.98, 2.48, 21.36], [-7.06, 2.23, 21.38], [-9.6, 5.45, 22.94], [-7.47, 5.74, 23.11], [-7.47, 2.46, 23.06], [-9.22, 2.53, 23.15], [-6.79, 3.91, 23.6], [-5.14, 4.15, 23.86], [-4.79, 0.79, 23.83], [-6.83, 1.11, 23.96], [-2.04, 0.59, 47.59], [-9.59, 0.62, 47.6], [-2.06, 3.81, 45.64], [-2.94, 5.99, 45.64], [-2.06, 0.59, 43.67], [-2.94, 2.77, 43.67], [-2.06, 3.81, 41.7], [-2.93, 5.99, 41.7], [-2.06, 0.59, 39.73], [-2.93, 2.77, 39.73], [-5.37, 5.96, 37.76], [-2.93, 5.99, 37.76], [-2.06, 0.59, 35.79], [-2.93, 2.77, 35.79], [-2.06, 3.81, 33.82], [-2.93, 5.99, 33.81], [-2.06, 0.59, 31.84], [-2.93, 2.77, 31.84], [-2.08, 3.85, 29.81], [-2.96, 6.04, 29.86], [-2.05, 0.74, 27.95], [-3.04, 2.89, 27.76], [-1.88, 4.16, 25.96], [-2.73, 6.43, 25.79], [-2.5, 6.24, 48.82], [-9.13, 1.4, 48.78], [-8.68, 4.89, 47.59], [-6.27, 4.92, 47.6], [-8.7, 1.66, 45.64], [-9.57, 3.84, 45.64], [-8.69, 4.88, 43.67], [-9.57, 0.62, 43.67], [-8.69, 1.66, 41.7], [-9.56, 3.85, 41.7], [-8.69, 4.88, 39.73], [-9.56, 0.62, 39.73], [-2.06, 3.81, 37.76], [-9.56, 3.85, 37.76], [-8.69, 4.88, 35.79], [-9.56, 0.62, 35.79], [-8.69, 1.66, 33.82], [-9.56, 3.85, 33.81], [-8.69, 4.88, 31.84], [-9.56, 0.62, 31.84], [-8.62, 1.7, 30.0], [-9.55, 3.84, 29.87], [-8.58, 4.96, 28.0], [-9.62, 0.61, 28.21], [-9.03, 1.49, 26.2], [-9.44, 3.85, 26.12], [-9.13, 4.09, 48.82], [-5.81, 5.7, 48.78], [-5.36, 2.74, 47.59], [-2.96, 2.77, 47.6], [-5.38, 5.95, 45.64], [-6.26, 1.7, 45.64], [-5.38, 2.73, 43.67], [-6.25, 4.92, 43.67], [-5.37, 5.96, 41.7], [-6.25, 1.7, 41.7], [-5.37, 2.73, 39.73], [-6.25, 4.92, 39.73], [-8.69, 1.66, 37.76], [-6.25, 1.7, 37.76], [-5.37, 2.73, 35.79], [-6.25, 4.92, 35.79], [-5.37, 5.96, 33.82], [-6.25, 1.7, 33.81], [-5.37, 2.73, 31.84], [-6.25, 4.92, 31.84], [-5.36, 5.91, 29.89], [-6.2, 1.67, 29.8], [-5.5, 2.51, 27.6], [-6.15, 4.78, 27.95], [-5.11, 5.6, 25.95], [-6.75, 1.06, 25.71], [-5.82, 1.94, 48.82], [-2.5, 3.55, 48.78]], "largest_force_eV_per_A": 0.062}, "notes_on_the_results": {"warnings": ["Alone, the slab of SiGe has states deep in its gap, as a face that isn't fully reconstructed does. Its bare levels, the dipole and the work may therefore be far from a real surface's, and so may the line-up where the crystals hardly bond."]}, "run_times": ["structure search with the learned potential PET-MAD and D3 (190 atoms): 433 s on 16 vCPUs (AMD EPYC).", "r²SCAN+rVV10 potentials and edges of a bulk crystal in our DFT code, 2 runs (2 to 16 atoms): 3 to 6 s each on 16 vCPUs (AMD EPYC).", "HSE06 band edges of a bulk crystal in our DFT code, 2 runs (2 to 16 atoms): 4 to 16 s each on 16 vCPUs (AMD EPYC).", "r²SCAN+rVV10 relaxation of a slab in our DFT code, 3 runs (78 to 190 atoms): 91 to 678 s each on 16 vCPUs (AMD EPYC).", "r²SCAN+rVV10 single point of a slab in our DFT code, 3 runs (78 to 190 atoms): 30 to 135 s each on 16 vCPUs (AMD EPYC)."]}